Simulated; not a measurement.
{"film": "amorphous SnO₂", "defect": "an oxygen vacancy", "series": "Oxygen vacancies in amorphous SnO₂, from site to site", "method": "Plane-wave PAW DFT in our DFT code, at the one k-point (¼, ¼, ¼) and at the film's own fixed lattice. r²SCAN found the structures, with the middle of a smooth cutoff at 330 eV in the searches and then at 540 eV. HSE06, DD-PBE0 and HISS are single points at those structures, at 510 eV. DD-PBE0 has 1/ε∞ = 0.259 of exact exchange, by the film's calculated ε∞, and HISS is a double range-separated hybrid. An even number of electrons was relaxed without spin, and then tested for a lower magnetic state in r²SCAN, but in the hybrids only at saddles with a narrow gap. \"HSE06, relaxed\" is no single point, but has each structure converged again in HSE06. At each charge DFT relaxed starting structures about the site, and for a full shell that stayed there a learned potential proposed more. The lowest form at the site was taken, which needn't be the lowest in the cell. Where hops were searched, it then settled, step by step, into any lower minimum that it reaches with its electrons kept, either over less than 0.2 eV or, if that minimum is no hop away, by a way no higher than its lowest hop. Values are for the settled form unless they say otherwise. A vacancy lies at that O site of the perfect film which is left over when all O are matched to those by the least movement, so it can move while trapped electrons stay on some of the same metals. An ionised one often settles at another site, and its main level then includes that move. Annealing, which wasn't done, would let an ionised one find lower sites and the glass close up further about it, and so raise its levels. Where no other start held two electrons, some moved metals or an O by 1 to 3 Å to make room for them, and how fast such a form arises is unknown. A hop moves an O or H by over 1.5 Å to another site, or changes what an H is bonded to. It keeps any trapped electrons at every minimum and saddle on its way, and in r²SCAN has a barrier back of at least 0.15 eV. Its barrier is r²SCAN's highest saddle over the start, with no zero-point energy or correction for images. Where it has several, those within 0.1 eV of that one were tested too, and some lower ones, as where its prefactor is large. Its rate adds the waiting time over any of them that lengthens the wait by a quarter or more in some method. An untested one may still be the slowest. A rate is along that one way, and counts no time in any minimum but the start. A hop's end may fall further. A single hop may be undone, so these aren't the activation energies of diffusion. Climbing-image nudged elastic bands (NEBs) ran towards the likeliest neighbouring minima. A saddle was sought at each hump, and any that converged was relaxed down both sides, until saddles, or NEBs with no hump, joined the two ends, or a few rounds had run. The lowest hops found are given, with each sort of end in turn. Rates are from harmonic transition-state theory with quantum modes and no thermal expansion, times Skodje and Truhlar's tunnelling factor for a parabolic barrier. A prefactor is one saddle's rate divided by exp(−barrier/kT), so it includes the zero-point energy, which the barrier leaves out. Every method's rate has r²SCAN's prefactor, in which any other mode within 15 cm⁻¹ of zero counts as 15. The modes are the whole cell's, at the lower cutoff. Structures and charges are r²SCAN's. A metal counts as bonded to O and to H within 2.6 and 2.35 Å for Sn. A bond to O is broken or made if it passes that by 0.15 Å on both sides. Coordinates are in Å from the O, the vacant site, the H or the middle of two H.", "film's_making": "The film is modelled by 6 cubic and periodic cells of 156 atoms, with no surface and no hydrogen of their own. They're fully oxidised (Sn at +4), so no cation dopes them, and they have no carriers. A learned potential cooled each from a melt, at 30 K/ps from 1,900 to 700 K, at no pressure. r²SCAN relaxed the cells to zero pressure, though a cube keeps a shear stress, mostly of 1 to 2 GPa, and aged them: it put a vacancy (neutral, and +2) or a proton at each O, or a hydride beside each metal atom, relaxed, undid that and relaxed again, and kept forms that were over 0.04 eV lower with no O–O or metal–metal bond. A wider search can still find lower ones. A sputtered or ALD film isn't made so, and its structure may differ.", "known_errors": "A random sample of defects was repeated, across some tens of amorphous oxides of In or Sn with various other cations. At the same structures, 55 r²SCAN barriers differed in VASP by 0.04 eV (root mean square; 5% of their mean). Against the RPA at the same structures, 227 barriers differed by 14% of their mean in r²SCAN, 8% in HSE06, 7% in DD-PBE0 and 18% in HISS (root mean squares). On average r²SCAN's were 7% lower, and HISS's 7% higher. The following tests are of the same methods in amorphous In–Ga–Zn oxides, and not in this film. At 34 sites r²SCAN's search was repeated with twice the effort and another seed. Of their 50 lowest barriers, 37 stayed within 0.05 eV. The rest moved by a median of 24%, and three several-fold, mostly as the defect began in another form. At the full cutoff and with opposite finite differences, 12 hops' r²SCAN prefactors moved by 0.08 of a decade (root mean square; 20%), but the harmonic approximation itself wasn't tested. Converged again in cells eight times as large, in r²SCAN at the lower cutoff, 61 barriers moved by 0.10 eV (root mean square; 12% of their mean), and most where the defect rearranges the film widely. Nine more had saddles whose filled level lay over r²SCAN's conduction edge or within 0.3 eV of it, and at least four of those ionised. Even with their electrons kept at the defect, the nine fell by 25% on average (17% in HSE06 at those structures), and two by over 75%. ", "lab_check": "Nothing that this method gives for defects in this film has been checked against measurements. Against six measured amorphous oxides with Sn or Mg, HSE06's gaps were on average 31% too narrow, and HISS's and DD-PBE0's 12 and 15% off (root mean squares). What follows is of the same method in oxides of In, Ga and Zn alone. We found no measured barrier or rate that is known to be this defect's, so these values are unchecked. Models of films' anneals and transistors' drift that were built on like calculations have missed their tests against measurements.", "cell": {"atoms": "Sn52 O104", "side_Å": 12.57, "film's_density_g/cm³": 6.41}, "site": "cell 5, site 96 (Sn3), an O that was chosen at random, apart from its cell's others", "charges": [{"charge": "+2", "start": {"vacant_O_site_in_the_perfect_film,_which_isn't_the_chosen_one": {"its_metals_(and_how_many_O_each_has)": "Sn at 1.97 Å (5 O), Sn at 2.02 Å (6 O)", "Bader_charge_e": -1.26, "electron's_potential_energy_over_the_mean_at_O_eV": 0.53}}, "search": "20 relaxations at neighbouring places, 25 NEBs and 29 saddles", "hops": [{"hop": "the vacancy moves", "saddles_on_the_way": 2, "at_the_highest": "a rearrangement on the way", "film's_change": {"furthest_move": "O by 1.77 Å", "move_over_0.5_Å": "6 O and 2 Sn", "bonds_broken": "5 Sn–O", "bonds_made": "6 Sn–O"}, "saddle": {"its_unstable_mode_moves_most": "O", "moving_O's_metals": "Sn at 2.00 Å (5 O), Sn at 2.03 Å (6 O)", "atoms_within_3.5_Å_of_the_moving_O_xyz": "O 0.00 0.00 0.00; Sn 0.92 0.37 1.74; Sn 1.02 1.08 -1.39; O 1.93 1.56 0.50; O -2.27 -1.10 0.28; O -0.92 1.23 -2.03; Sn -2.15 -0.34 -1.49; O -0.38 1.71 2.53; O 2.53 -0.13 -1.86; O 2.30 -2.16 0.35; O 0.52 -1.10 2.99; O -1.22 -1.29 -3.00; Sn -2.07 2.42 1.44", "imaginary_wavenumber_cm⁻¹": 61}, "end": {"metals_about_the_emptied_site": "Sn3"}, "end_over_the_start_eV": {"r²SCAN": 0.2, "HSE06": 0.49, "DD-PBE0": 0.51, "HISS": 0.82, "HSE06, relaxed": 0.38}, "barrier_eV": {"r²SCAN": 0.48, "HSE06": 0.63, "DD-PBE0": 0.64, "HISS": 0.83, "HSE06, relaxed": 0.59}, "barrier's_range_across_methods": {"eV": 0.35, "percent_of_their_mean": 55}, "zero-point_change_eV": -0.06, "rates": {"100 °C": {"prefactor_THz": 190.0, "log10_of_the_rate_per_second": {"r²SCAN": 7.8, "HSE06": 5.8, "DD-PBE0": 5.7, "HISS": 3.1, "HSE06, relaxed": 6.4}, "range_in_decades": 4.7}, "250 °C": {"prefactor_THz": 150.0, "log10_of_the_rate_per_second": {"r²SCAN": 9.6, "HSE06": 8.2, "DD-PBE0": 8.0, "HISS": 6.2, "HSE06, relaxed": 8.5}, "range_in_decades": 3.3}, "400 °C": {"prefactor_THz": 140.0, "log10_of_the_rate_per_second": {"r²SCAN": 10.5, "HSE06": 9.5, "DD-PBE0": 9.4, "HISS": 8.0, "HSE06, relaxed": 9.7}, "range_in_decades": 2.6}}, "notes": ["In HISS there is little or no barrier back, so the end wouldn't last."]}, {"hop": "the vacancy moves", "saddles_on_the_way": 2, "film's_change": {"furthest_move": "O by 1.92 Å", "move_over_0.5_Å": "4 O and 3 Sn", "bonds_broken": "5 Sn–O", "bonds_made": "4 Sn–O"}, "saddle": {"its_unstable_mode_moves_most": "O", "moving_O's_metals": "Sn at 2.02 Å (5 O), Sn at 2.13 Å (6 O)", "atoms_within_3.5_Å_of_the_moving_O_xyz": "O 0.00 0.00 0.00; Sn -1.31 -0.11 -1.53; Sn 1.59 -1.10 0.90; O 0.99 0.22 2.38; O 1.71 -1.95 -0.94; Sn -1.68 -1.72 1.35; Sn 0.79 2.21 1.48; O -1.10 1.84 1.82; O -2.06 -1.81 -0.71; O 0.15 -2.35 1.67; O -2.59 1.20 -0.70; O -0.26 0.91 -2.89; O 3.32 -0.28 -0.07; O 2.57 2.27 0.44", "imaginary_wavenumber_cm⁻¹": 127}, "end": {"metals_about_the_emptied_site": "Sn3"}, "end_over_the_start_eV": {"r²SCAN": 0.3, "HSE06": 0.3, "DD-PBE0": 0.3, "HISS": 0.31, "HSE06, relaxed": 0.28}, "barrier_eV": {"r²SCAN": 0.55, "HSE06": 0.6, "DD-PBE0": 0.6, "HISS": 0.64, "HSE06, relaxed": 0.58}, "barrier's_range_across_methods": {"eV": 0.08, "percent_of_their_mean": 14}, "zero-point_change_eV": -0.03, "rates": {"100 °C": {"prefactor_THz": 7.0, "log10_of_the_rate_per_second": {"r²SCAN": 5.4, "HSE06": 4.8, "DD-PBE0": 4.8, "HISS": 4.3, "HSE06, relaxed": 5.0}, "range_in_decades": 1.1}, "250 °C": {"prefactor_THz": 6.2, "log10_of_the_rate_per_second": {"r²SCAN": 7.5, "HSE06": 7.0, "DD-PBE0": 7.0, "HISS": 6.7, "HSE06, relaxed": 7.2}, "range_in_decades": 0.8}, "400 °C": {"prefactor_THz": 5.8, "log10_of_the_rate_per_second": {"r²SCAN": 8.6, "HSE06": 8.3, "DD-PBE0": 8.3, "HISS": 8.0, "HSE06, relaxed": 8.4}, "range_in_decades": 0.6}}}, {"hop": "the vacancy moves", "saddles_on_the_way": 4, "at_the_highest": "a rearrangement on the way", "film's_change": {"furthest_move": "O by 1.89 Å", "move_over_0.5_Å": "12 O and 6 Sn", "bonds_broken": "10 Sn–O", "bonds_made": "8 Sn–O"}, "saddle": {"its_unstable_mode_moves_most": "O", "moving_O's_metals": "Sn at 1.89 Å (5 O), Sn at 1.97 Å (7 O)", "atoms_within_3.5_Å_of_the_moving_O_xyz": "O 0.00 0.00 0.00; Sn -1.79 -0.16 0.56; Sn 1.68 1.00 -0.25; O 2.36 -0.91 0.44; O -1.06 -1.86 1.65; O 1.73 0.00 -2.09; Sn 0.96 -2.04 1.55; O 1.00 2.03 1.57; O -0.46 -2.16 -1.86; O 0.88 2.58 -1.42; O -1.72 0.78 2.44; O -2.32 0.09 -2.10; O -2.79 -1.73 -0.30; O 0.98 -0.48 3.16", "imaginary_wavenumber_cm⁻¹": 100}, "end": {"metals_about_the_emptied_site": "Sn3"}, "end_over_the_start_eV": {"r²SCAN": -0.15, "HSE06": -0.06, "DD-PBE0": -0.06, "HISS": -0.02, "HSE06, relaxed": -0.05}, "barrier_eV": {"r²SCAN": 0.63, "HSE06": 0.8, "DD-PBE0": 0.81, "HISS": 0.98, "HSE06, relaxed": 0.77}, "barrier's_range_across_methods": {"eV": 0.35, "percent_of_their_mean": 44}, "zero-point_change_eV": -0.08, "other_saddles_that_slow_it": [{"over_r²SCAN's_highest_eV": {"r²SCAN": -0.06, "HSE06": -0.06, "DD-PBE0": -0.05, "HISS": -0.02}, "imaginary_wavenumber_cm⁻¹": 37, "zero-point_change_eV": -0.07, "prefactor_THz": {"100 °C": 110.0, "250 °C": 78.0, "400 °C": 67.0}}], "rates": {"100 °C": {"prefactor_THz": 210.0, "log10_of_the_rate_per_second": {"r²SCAN": 5.7, "HSE06": 3.4, "DD-PBE0": 3.3, "HISS": 0.8, "HSE06, relaxed": 3.8}, "range_in_decades": 4.9}, "250 °C": {"prefactor_THz": 150.0, "log10_of_the_rate_per_second": {"r²SCAN": 7.9, "HSE06": 6.3, "DD-PBE0": 6.2, "HISS": 4.4, "HSE06, relaxed": 6.6}, "range_in_decades": 3.5}, "400 °C": {"prefactor_THz": 130.0, "log10_of_the_rate_per_second": {"r²SCAN": 9.2, "HSE06": 7.9, "DD-PBE0": 7.8, "HISS": 6.4, "HSE06, relaxed": 8.1}, "range_in_decades": 2.7}}, "notes": ["Its rates count the other saddle given too, while the barrier and the prefactor beside them are those of r²SCAN's highest alone. A height over it is from single points at both saddles, as the search left them, with spin tested only at a narrow gap. Relaxed HSE06 takes HSE06's."]}]}, {"charge": "0", "start": {"vacant_O_site_in_the_perfect_film": {"its_metals_(and_how_many_O_each_has)": "Sn at 1.96 Å (5 O), Sn at 2.01 Å (5 O), Sn at 2.28 Å (7 O)", "Bader_charge_e": -1.26, "electron's_potential_energy_over_the_mean_at_O_eV": 0.14}, "trapped_electrons": {"of_the_highest_filled_level": "Sn with 4 O has 15% (and gains 0.58 e), Sn with 5 O has 12% (and gains 0.43 e)", "closest_of_those_metals": "Sn–Sn at 2.90 Å, against 3.40 in the perfect film"}}, "search": "13 relaxations at neighbouring places, 10 NEBs and 11 saddles", "ionising": "It can give electrons to the conduction band. In r²SCAN the lowest such way found has its top 0.05 eV over the start. That is only an upper bound, and has no rate, since the band lies well over its true edge at this k-point.", "hops": "None with a converged saddle and its electrons trapped all the way was found within about 3.5 eV, which doesn't show that there is none.", "notes": ["The search went on past any minimum in which its electrons stayed on the same two metals, or in the same lone pair of a Sn, Sb or Ge, and counted that as its own site."]}], "note_on_the_runs": "A run of rough relaxations has up to four, with the time of all and the steps of the longest.", "run_times": ["rough r²SCAN relaxations of a search, in our DFT code, 11 runs (155 atoms): 129 to 1,903 s each on 4 vCPUs (AMD EPYC, Intel Xeon).", "rough r²SCAN bands, with their saddles and descents, in our DFT code, 35 runs (155 atoms): 312 to 4,732 s each on 4 vCPUs (AMD EPYC, Intel Xeon).", "r²SCAN saddle search and single point, in our DFT code, 4 runs (155 atoms): 154 to 588 s each on 8 vCPUs (AMD EPYC, Intel Xeon).", "single points in HSE06, DD-PBE0, HISS, with the search for lower states, in our DFT code, 3 runs (155 atoms): 36 to 41 s each on one H100.", "HSE06 saddle search and single point, in our DFT code, 2 runs (155 atoms): 27 to 37 s each on one H100.", "r²SCAN relaxation and single point, in our DFT code, 3 runs (155 atoms): 246 to 346 s each on 8 vCPUs (Intel Xeon).", "HSE06 relaxation and single point, in our DFT code (155 atoms): 21 s on one H100.", "the whole cell's rough r²SCAN force constants, by finite differences, in our DFT code, 6 runs (155 atoms): 133 to 184 s each on one H100.", "single points in HSE06, DD-PBE0, HISS, with the search for lower states, in our DFT code, 3 runs (155 atoms): 636 to 877 s each on 16 vCPUs (AMD EPYC, Intel Xeon).", "HSE06 saddle search and single point, in our DFT code (155 atoms): 659 s on 16 vCPUs (AMD EPYC).", "HSE06 relaxation and single point, in our DFT code, 2 runs (155 atoms): 488 to 498 s each on 16 vCPUs (AMD EPYC).", "single points in r²SCAN, HSE06, DD-PBE0, HISS, with the search for lower states, in our DFT code, 4 runs (155 atoms): 36 to 45 s each on one H100."]}